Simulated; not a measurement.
{"series": "Adsorption of the fluorocarbons on TiN(111), with a full layer of O in the places of the next N", "what_changes": "the carbon frame", "about": "These values are gathered from the members' own records, and the series may have further members that aren't given here. A pair of members is compared in the methods that have both. The methods disagree on it if two put it in opposite orders, each by more than any stated margin, and it's otherwise too close to tell if one is within that margin. Signs are counted likewise. A percentage is null where the mean size is within the margin. Agreement between methods doesn't show that they're right.", "quantities": [{"quantity": "adsorption energy, in eV", "methods_and_checks": ["Plane-wave PAW DFT, with one adsorbate in a periodic slab's cell. A learned potential proposed the poses, r²SCAN+rVV10 relaxed the best, and the other functionals took its lowest structure, which they relaxed again on metals and left as it was elsewhere, so another form may be lower in them. Each value is for the lowest structure found in which the adsorbate stays whole, counted from the clean slab and the free adsorbate, and is negative for binding. A member that reacted in every start, or in effect in its lowest structure, is missing. Reactions weren't searched for and no barrier was calculated, so a member with no remark on a lower product may be only metastable too. Members can also differ in their cell, as each one's coverage shows, and unlike surfaces in their slab's thickness and in how fully they're ended."], "members": [{"member": "CF4", "note": "1.1 per nm²; no bond to the surface; its class is unchecked against measurements", "r²SCAN+rVV10": -0.24, "rev-vdW-DF2": -0.17, "vdW-DF2": -0.2}, {"member": "C4F6", "note": "1.1 per nm²; no bond to the surface; its class is unchecked against measurements", "r²SCAN+rVV10": -0.56, "rev-vdW-DF2": -0.39, "vdW-DF2": -0.44}, {"member": "C4F8", "note": "1.1 per nm²; no bond to the surface; its class is unchecked against measurements", "r²SCAN+rVV10": -0.42, "rev-vdW-DF2": -0.3, "vdW-DF2": -0.37}], "agreement": {"margin": 0.05, "all methods": {"on_each_member's_sign": {"agree": 3, "disagree": 0}, "on_each_pair's_order": {"agree": 3, "disagree": 0}}, "rev-vdW-DF2 against r²SCAN+rVV10": {"on_each_member's_sign": {"agree": 3, "disagree": 0}, "on_each_pair's_order": {"agree": 3, "disagree": 0}, "mean_difference": 0.12, "mean_absolute_difference_as_percent_of_the_mean_size": 29.5, "mean_absolute_difference_in_changes_between_members_as_percent_of_their_mean_size": 31.3}, "vdW-DF2 against r²SCAN+rVV10": {"on_each_member's_sign": {"agree": 3, "disagree": 0}, "on_each_pair's_order": {"agree": 3, "disagree": 0}, "mean_difference": 0.07, "mean_absolute_difference_as_percent_of_the_mean_size": 17.2, "mean_absolute_difference_in_changes_between_members_as_percent_of_their_mean_size": 25.0}}}]}